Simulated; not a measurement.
{"formula": "Ba2ZnGe2", "space_group": "C2/m", "property": "Bader charges", "method": {"name": "r²SCAN, with Bader's analysis of the density", "program": "our DFT code", "known_error": "In our tests on over 100 crystals, our DFT code's and VASP's mean charges of an element differed by 0.01 e in the median, and by about 0.3 e at most, in perchlorates, where our DFT code's match a calculation with all the electrons."}, "notes": ["Sites are numbered by element in the order of the structure's list, and are given only where an element's atoms differ by 0.05 e or more.", "A Bader charge is not an oxidation state: in a salt it's usually smaller, and in an alloy it also counts how the atoms share the space.", "Our own script averages the atoms' charges, and gives any maximum of the density on a bond between two like atoms of a non-metal or metalloid to those atoms.", "Electrons between the atoms, as in an electride, count as an atom's unless the density has a maximum there."], "values": {"mean_charges_e": {"Ba": 1.17, "Zn": -0.11, "Ge": -1.12}, "charges_of_unlike_sites_e": {"Ge1": -0.93, "Ge2": -1.3}, "mean_basin_volumes_Å3": {"Ba": 28.8, "Zn": 20.8, "Ge": 31.8}}, "structure": {"cell": {"a": 11.32, "b": 5.011, "c": 11.662, "beta": 120.87}, "sites": [["Ba", "4i", 0.0124, 0, 0.3306], ["Ba", "4i", 0.1911, 0, 0.1098], ["Zn", "4i", 0.2839, 0, 0.6469], ["Ge", "4i", 0.3637, 0, 0.454], ["Ge", "4i", 0.4938, 0, 0.1114]], "relaxed_in": "r²SCAN", "starting_structure": "a guess, made by putting other elements into a known structure and scaling its cell"}, "ground_state": {"method": "r²SCAN", "program": "our DFT code", "energy_above_hull_meV_per_atom": 73, "magnetic_order": "none"}, "run_times": {"this_property": ["Our DFT code, r²SCAN single point with Bader charges (10 atoms, 300 k-points): 15 s on 16 vCPUs (AMD EPYC)."]}}